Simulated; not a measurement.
{"formula": "Ti4BTe2", "space_group": "I4/m", "property": "magnetic ground state among collinear orders", "method": {"name": "r²SCAN", "program": "dft", "known_error": "On metals with no moment on V to Ni or in an f shell in our tests, it told rightly whether a magnet has a net moment or is an antiferromagnet in 4 of 7, gave moments to 7 of 18 that have no magnetic order, and made weak magnets' moments several times too large. Its competing phases and elements may have used any of our builds. Put on one zero, their energies agreed within 0.13 meV per atom in nine of ten, but about one magnetic run in fifty ended in another state."}, "notes": ["The moments are spins alone, and a site's is that within a sphere whose radius is about 0.4 of its atom's shortest bond.", "A label such as Ti1 counts that element's sites, in the structure's order.", "The values with spin–orbit coupling rest on a further run, with no atom moved and the spins started along c. All the others leave it out.", "r²SCAN can give a metal moments that are too large, or that the real one lacks, and can choose the wrong order."], "caution": "Some of these results are doubtful; see the notes after them.", "structure": {"cell": {"a": 10.196, "c": 4.788}, "sites": [["Ti", "8h", 0.0717, 0.1781, 0], ["Ti", "8h", 0.3071, 0.419, 0], ["B", "4e", 0, 0, 0.3075], ["Te", "8h", 0.1454, 0.6451, 0]], "relaxed_in": "r²SCAN", "starting_structure": "a guess, made by putting other elements into another crystal's structure, and relaxing or resizing it with learned potentials"}, "values": {"magnetic_order": "antiferromagnetic", "kind_of_order_is_decided_in_this_method": true, "net_moment_μB_per_formula_unit": 0.0, "site_moments_μB": {"Ti1": [0.07, -0.07], "Ti2": [0.51, -0.51]}, "with_spin_orbit": {"sizes_of_spin_moments_μB": {"Ti": {"from": 0.06, "to": 0.51}}}, "without_it_on_the_same_k_points": {"sizes_of_spin_moments_μB": {"Ti": {"from": 0.07, "to": 0.51}}}, "list_of_orders": [{"order": "the ground state's order (spins opposed in all of the Ti2–Ti2 pairs at 3.00 Å and all at 4.35 Å)", "energy_meV_per_magnetic_atom": -23}, {"order": "spins opposed in all of the Ti2–Ti2 pairs at 3.00 Å and none at 4.35 Å", "energy_meV_per_magnetic_atom": -13.0}, {"order": "spins opposed in none of the Ti1–Ti2 pairs at 2.86 Å, none of the Ti2–Ti2 pairs at 3.00 Å, all of the Ti1–Ti2 pairs at 3.40 Å, all of the Ti2–Ti2 pairs at 4.35 Å, all of the Ti1–Ti2 pairs at 5.16 Å, all at 5.32 Å and all at 5.60 Å", "energy_meV_per_magnetic_atom": -1.2}, {"order": "parallel spins", "energy_meV_per_magnetic_atom": 0}]}, "ground_state": {"method": "r²SCAN", "program": "dft", "energy_above_hull_meV_per_atom": 51}, "notes_on_the_results": {"notes": ["By their coarse meshes of k-points, the list's energies can be several meV off.", "Spins are opposed in all of the Ti2–Ti2 pairs at 3.02 Å and in none at 4.27 Å. The spins form alternating (210) layers, 2.3 Å apart.", "This is the lowest state found from 43 collinear starts. The list's distances and energies, per magnetic atom, are from rougher runs with fewer k-points, on the structure relaxed from parallel spins. With the two compared states relaxed and with the full k-points, this state lies 28 meV per magnetic atom below parallel spins. The list leaves out further states, from +10.4 up. The atoms that count as magnetic here are half of the Ti."]}}